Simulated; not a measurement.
{"property": "cleavage with guests", "host": "Cu", "host_structure": "fcc", "plane": "(1 0 0)", "guest": "Ta on Cu sites", "coverage": "3.92 per nm², which is 1 in 4 of the plane's own cells", "series": ["The cleavage of fcc Cu on (1 0 0), with guests on Cu sites, 1 in 4 cells", "The cleavage of fcc Cu on (1 0 0), with Ta on Cu sites"], "definition": "The guests lie in an ordered sheet at the cut. The work of separation is the energy to part the crystal at a cut, per unit area, and so is the sum of the two new faces' energies. The rigid one moves the two sides apart with no atom relaxed, and the traction is its slope with the opening. The relaxed work's change for each guest is the guest's energy on the new face less that in the crystal, which is the segregation energy in Rice and Wang's theory of embrittlement. A negative one weakens the crystal. The number of guests is fixed, as in a fast fracture, and every cell is neutral. The relaxed work takes them from their lowest form in the crystal to their lowest on a face, and the rigid one parts the crystal as it has relaxed around them. The rigid values are those of one cut. The cut one layer further along, or one that leaves the guests on the other half, can be weaker. Other defects of the same atoms in the crystal, such as an interstitial guest beside a vacancy, weren't searched, and may be lower. The z axis is the plane's normal, so a slab's upper face is (1 0 0).", "method": "r²SCAN in VASP 6.6.1 (a patched build), on 32 sites that are 14.3 Å thick, in a cell of 5.05 × 5.05 Å, with about 12.5 Å of vacuum once they're apart. The learned potential PET-MAD ranked the plane's cuts, of which r²SCAN's lowest was taken, and searched the clean faces for a reconstruction in this cell. It then relaxed the guest from the faces' outermost Cu sites, and from each sort of Cu site in the crystal, in 22 relaxations. r²SCAN relaxed the lowest forms, and every value and structure here is DFT's. In the crystal the plane's lattice and the cell's lean were held, and its height relaxed on the coarser mesh, so the traction at no opening isn't quite zero. Moments were tried with the guest in the crystal and on a face. Proposed forms in which a layer peels off, or a whole dense plane of a clean face slides onto other sites, were left out, since in a metastable crystal they begin another phase. The slab's middle, with 8 of its atoms, was held as in the crystal. The rest was relaxed on 36 k-points, and the energy is on 121 k-points, with Methfessel–Paxton smearing of 0.3 eV and, where its faces differ, a dipole correction. A relaxation had that only if the slab has a gap and its two vacuum levels differ by over 1 eV. The closed cell has the same points in the plane, and its cut was opened by lengthening its third vector, with fewer points along that as it opens, which can move the curve's tail by up to 3% of the work. All values are from plane waves to 600 eV and the PAW datasets Cu_GW and Ta_sv_GW. Stresses were corrected for the basis's Pulay stress. The clean cells were run without spin. PBEsol, RPBE and r²SCAN+rVV10 repeated the key energies, and the traction at r²SCAN's peak, as single points on its structures, strained to their own lattices, but for r²SCAN+rVV10, which is on r²SCAN's. The other functionals had the starting moments of r²SCAN's magnetic states, and tried no others. Bader's charges are from critic2. Neighbours are listed out to 3.08 Å, or to 1.22 times the nearest one's distance if that is more, and gaps are those on the k-mesh. There is no spin–orbit coupling, zero-point motion or temperature.", "known_errors": "On the cases calculated so far, the main method missed its check against published measurements, most of them taken from abstracts or at second hand: against solutes' measured enthalpies of segregation to elements' surfaces, the sign was right in 63 of 69. The size was off by 85% (0.33 eV) at the median of 30, and typically 1.7 times the measured one, and the order was right in 87% of the pairs whose measurements differ by over 30%. In a few tests, a finer k-mesh, a thicker slab or single points in a second code, our DFT code, moved a guest's change in the relaxed work by about 0.01 eV, or under 1% of its cell's work. A harder search of 9 random cases moved none by over 0.01 eV. Those forms are included, but a face, or a guest on a site, may have a lower one too. The changes in the rigid work and the traction depend far more on the guest's form, and on how it lies to the cut: with N in AlN, two equally low forms give the first as 0.0 and −1.0 eV. ", "change_in_the_relaxed_work_eV_per_guest": {"r2SCAN": 0.49, "PBEsol": 0.53, "RPBE": 0.76, "r2SCAN+rVV10": 0.47}, "agreement_on_that_change": "The methods agree on the sign. They span 0.29 eV, or 52% of their mean size.", "change_in_the_relaxed_work_percent": {"r2SCAN": 8.9, "PBEsol": 9.1, "RPBE": 18.1, "r2SCAN+rVV10": 7.2}, "change_in_the_rigid_work_eV_per_guest": {"r2SCAN": 0.69, "PBEsol": 0.69, "RPBE": 0.86, "r2SCAN+rVV10": 0.69}, "change_in_the_peak_traction_percent": {"r2SCAN": 8.7, "PBEsol": 7.6, "RPBE": 14.4, "r2SCAN+rVV10": 8.1}, "agreement_on_the_traction's_change": "The methods agree on the sign. They span 6.8 percentage points, or 70% of their mean size.", "relaxed_work_of_separation_J_per_m2": {"with_guests": {"r2SCAN": 3.79, "PBEsol": 3.98, "RPBE": 2.94, "r2SCAN+rVV10": 4.36}, "clean": {"r2SCAN": 3.48, "PBEsol": 3.64, "RPBE": 2.49, "r2SCAN+rVV10": 4.07}}, "peak_traction_GPa": {"with_guests": {"r2SCAN": 25.6, "PBEsol": 26.8, "RPBE": 20.9, "r2SCAN+rVV10": 27.3}, "clean": {"r2SCAN": 23.5, "PBEsol": 24.9, "RPBE": 18.2, "r2SCAN+rVV10": 25.2}}, "cut": {"bonds_broken_in_the_cell": "16 Cu–Cu of 2.53 Å", "outermost_atoms": "4 Cu on both faces", "gap_between_its_atomic_planes_ang": 1.79}, "perfect_crystal_r2SCAN": {"space_group": "Fm-3m (225)", "conventional_cell_to_which_the_indices_refer": {"a_ang": 3.573}, "atoms": [{"element": "Cu", "neighbours_ang": "12 Cu at 2.527", "bader_charge_e": 0.0}]}, "guest_in_the_crystal_r2SCAN": {"distance_from_the_cut's_middle_ang": 0.95, "neighbours_ang": "4 Cu at 2.527, 8 Cu at 2.622", "bader_charge_e": 1.12, "expansion_along_the_normal_ang": 0.28, "starts_on_the_coarser_mesh": [{"start": "one of the search's", "ended": "as the one given"}, {"start": "a trial of moments", "energy_eV": -0.01}], "structure": {"cell_ang": [[5.053, 0.0, 0.0], [0.0, 5.053, 0.0], [0.0, 0.0, 14.569]], "atoms_ang": ["Cu 1.283 1.283 0.982", "Cu 2.527 2.527 2.830", "Cu 3.795 3.795 4.584", "Cu 5.053 5.053 6.374", "Cu 6.312 6.312 8.164", "Cu 7.580 7.580 9.917", "Cu 8.824 8.824 11.766", "Cu 1.283 3.770 0.982", "Cu 2.527 5.053 2.787", "Cu 3.795 6.312 4.584", "Cu 5.053 7.580 6.374", "Cu 6.312 8.848 8.164", "Cu 7.580 10.107 9.961", "Cu 8.824 11.390 11.766", "Cu 10.107 12.634 13.658", "Cu 3.770 1.283 0.982", "Cu 5.053 2.527 2.787", "Cu 6.312 3.795 4.584", "Cu 7.580 5.053 6.374", "Cu 8.848 6.312 8.164", "Cu 10.107 7.580 9.961", "Cu 11.390 8.824 11.766", "Cu 12.634 10.107 13.658", "Cu 3.770 3.770 0.982", "Cu 5.053 5.053 2.765", "Cu 6.312 6.312 4.584", "Cu 7.580 7.580 6.374", "Cu 8.848 8.848 8.164", "Cu 10.107 10.107 9.983", "Cu 11.390 11.390 11.766", "Cu 12.634 12.634 13.658", "Ta 10.107 10.107 13.658"]}}, "guest_on_a_face_r2SCAN": {"face": "upper", "height_over_the_host's_outermost_atom_ang": 0.16, "neighbours_ang": "4 Cu at 2.543, 4 Cu at 2.680", "bader_charge_e": 0.98, "work_function_eV": {"upper_face": 4.26, "lower_face": 4.53}, "starts_on_the_coarser_mesh": [{"start": "one of the search's", "ended": "as the one given"}], "structure": {"cell_ang": [[5.053, 0.0, 0.0], [0.0, 5.053, 0.0], [0.0, 0.0, 25.0]], "atoms_ang": ["Cu 1.263 1.264 6.302", "Cu 2.526 2.527 8.032", "Cu 3.792 3.792 9.823", "Cu 5.053 5.054 11.610", "Cu 6.316 6.317 13.397", "Cu 7.580 7.580 15.164", "Cu 8.846 8.846 16.978", "Cu 1.263 3.790 6.302", "Cu 2.526 5.054 8.033", "Cu 3.792 6.315 9.823", "Cu 5.053 7.580 11.610", "Cu 6.316 8.844 13.397", "Cu 7.580 10.107 15.185", "Cu 8.846 11.368 16.978", "Cu 10.106 12.634 18.695", "Cu 3.789 1.264 6.302", "Cu 5.053 2.527 8.033", "Cu 6.315 3.792 9.823", "Cu 7.580 5.054 11.610", "Cu 8.843 6.317 13.397", "Cu 10.106 7.580 15.185", "Cu 11.367 8.846 16.978", "Cu 12.633 10.107 18.695", "Cu 3.789 3.790 6.302", "Cu 5.053 5.054 8.026", "Cu 6.315 6.315 9.823", "Cu 7.580 7.580 11.610", "Cu 8.843 8.844 13.397", "Cu 10.106 10.107 15.179", "Cu 11.367 11.368 16.978", "Cu 12.633 12.634 18.821", "Ta 10.106 10.107 18.979"]}}, "clean_slab_r2SCAN": {"work_function_eV": 4.56, "largest_move_from_the_crystal's_sites_ang": 0.03}, "rigid_opening_with_guests_r2SCAN": {"columns": ["opening_ang", "energy_J_per_m2", "traction_GPa"], "rows": ["0 | 0.0 | 0.68", "0.25 | 0.274 | 18.8", "0.45 | 0.718 | 24.5", "0.61 | 1.121 | 25.6", "0.65 | 1.223 | 25.5", "0.9 | 1.837 | 23.1", "1.4 | 2.793 | 14.9", "2.2 | 3.557 | 5.4", "apart | 3.944 | –"]}, "rigid_opening_clean_r2SCAN": {"columns": ["opening_ang", "energy_J_per_m2", "traction_GPa"], "rows": ["0 | 0.0 | 0.1", "0.25 | 0.249 | 17.7", "0.45 | 0.664 | 22.7", "0.58 | 0.967 | 23.5", "0.65 | 1.13 | 23.3", "0.9 | 1.684 | 20.7", "1.4 | 2.515 | 12.8", "2.2 | 3.167 | 4.8", "apart | 3.513 | –"]}, "run_times": ["r²SCAN relaxation of the crystal, in VASP (1 atoms): 227 s on 16 vCPUs (AMD EPYC).", "a search of cuts and their faces on the learned potential PET-MAD (8 atoms): 60 s on 16 vCPUs (AMD EPYC).", "r²SCAN relaxation of a slab, in VASP (8 atoms): 139 s on 16 vCPUs (AMD EPYC).", "r²SCAN relaxation of a slab, from a shake, in VASP (8 atoms): 301 s on 16 vCPUs (AMD EPYC).", "a search of faces in a wider cell on the learned potential PET-MAD (32 atoms): 388 s on 16 vCPUs (AMD EPYC).", "r²SCAN relaxation of a slab, in VASP, 2 runs (32 atoms): 767 to 1,342 s each on 32 vCPUs (AMD EPYC, Intel Xeon).", "r²SCAN relaxation of a slab, from a shake, in VASP (32 atoms): 2,096 s on 32 vCPUs (AMD EPYC).", "a search of a guest's sites on the learned potential PET-MAD (32 atoms): 86 s on 16 vCPUs (Intel Xeon).", "r²SCAN single point of the closed cell, in VASP, 3 runs (32 atoms): 682 to 888 s each on 32 vCPUs (AMD EPYC).", "r²SCAN single point of a slab, in VASP, 4 runs (32 atoms): 613 to 4,097 s each on 32 vCPUs (AMD EPYC).", "r²SCAN single point of a partly opened cut, in VASP, 14 runs (32 atoms): 439 to 862 s each on 32 vCPUs (AMD EPYC, Intel Xeon).", "PBEsol relaxation of the crystal, in VASP (1 atoms): 38 s on 16 vCPUs (AMD EPYC).", "PBEsol single point of the closed cell, in VASP, 2 runs (32 atoms): 482 to 782 s each on 32 vCPUs (AMD EPYC).", "PBEsol single point of a slab, in VASP, 4 runs (32 atoms): 492 to 573 s each on 32 vCPUs (AMD EPYC, Intel Xeon).", "PBEsol single point of a partly opened cut, in VASP, 2 runs (32 atoms): 388 to 432 s each on 32 vCPUs (AMD EPYC, Intel Xeon).", "RPBE relaxation of the crystal, in VASP (1 atoms): 43 s on 16 vCPUs (AMD EPYC).", "RPBE single point of the closed cell, in VASP, 2 runs (32 atoms): 410 to 606 s each on 32 vCPUs (AMD EPYC, Intel Xeon).", "RPBE single point of a slab, in VASP, 4 runs (32 atoms): 596 to 824 s each on 32 vCPUs (AMD EPYC, Intel Xeon).", "RPBE single point of a partly opened cut, in VASP, 2 runs (32 atoms): 307 to 742 s each on 32 vCPUs (AMD EPYC, Intel Xeon).", "r²SCAN+rVV10 single point of the closed cell, in VASP, 2 runs (32 atoms): 644 to 829 s each on 32 vCPUs (AMD EPYC).", "r²SCAN+rVV10 single point of a slab, in VASP, 4 runs (32 atoms): 971 to 1,505 s each on 32 vCPUs (AMD EPYC, Intel Xeon).", "r²SCAN+rVV10 single point of a partly opened cut, in VASP, 2 runs (32 atoms): 536 to 972 s each on 32 vCPUs (AMD EPYC, Intel Xeon).", "r²SCAN trial of moments, in VASP (32 atoms): 1,735 s on 32 vCPUs (AMD EPYC).", "r²SCAN relaxation of the crystal with its guest, in VASP, 2 runs (32 atoms): 535 to 1,183 s each on 32 vCPUs (AMD EPYC)."]}